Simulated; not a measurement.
{"formula": "Rb2U3Po6", "space_group": "C2/m", "property": "Bader charges", "method": {"name": "r²SCAN+rVV10, with Bader's analysis of the density", "program": "our DFT code", "known_error": "In our tests on over 100 crystals, our DFT code's and VASP's mean charges of an element differed by 0.01 e in the median, and by about 0.3 e at most, in perchlorates, where our DFT code's match a calculation with all the electrons."}, "notes": ["A Bader charge is not an oxidation state: in a salt it's usually smaller, and in an alloy it also counts how the atoms share the space.", "Our own script averages the atoms' charges, and gives any maximum of the density on a bond between two like atoms of a non-metal or metalloid to those atoms.", "Electrons between the atoms, as in an electride, count as an atom's unless the density has a maximum there.", "The values leave out spin–orbit coupling.", "The remaining notes are on the crystal's structure and ground state.", "Nearly all the compounds of Po from which the hull is built are copies of like elements' compounds, so a missing competing phase is likelier than usual.", "A partly filled 5f shell has several states in r²SCAN, and a calculation can end in one that is up to 0.1 eV per atom above the lowest, with another gap and another ranking of the magnetic orders. In our tests, r²SCAN's volumes for metals with moments on uranium ran from 4% too small to 7% too large.", "DFT can miss strong correlation in the 5f bands of uranium, so the real states at the Fermi level may be quite different.", "r²SCAN+rVV10 can give a metal moments that are too large, or that the real one lacks, and can choose the wrong order."], "caution": "The crystal's structure or ground state is in some doubt; see the notes after the results.", "structure": {"cell": {"a": 7.891, "b": 13.607, "c": 9.259, "beta": 106.59}, "sites": [["Rb", "4g", 0, 0.1661, 0], ["U", "2c", 0, 0, 0.5], ["U", "4h", 0, 0.332, 0.5], ["Po", "4i", 0.2682, 0, 0.291], ["Po", "8j", 0.2386, 0.1646, 0.7107]], "relaxed_in": "r²SCAN+rVV10", "starting_structure": "a guess, made by putting other elements into another crystal's structure, with its cell estimated from like compounds, by learned potentials and a fit to DFT's volumes"}, "values": {"mean_charges_e": {"Rb": 0.78, "U": 1.64, "Po": -1.08}, "mean_basin_volumes_Å3": {"Rb": 31.2, "U": 25.1, "Po": 53.7}}, "ground_state": {"method": "r²SCAN+rVV10", "program": "our DFT code", "energy_above_hull_meV_per_atom": 23, "magnetic_order": "ferromagnetic", "kind_of_order_is_decided_in_this_method": false}, "notes_on_the_results": {"notes": ["The basins leave out 3% of the cell, where the density is under 0.001 electrons per bohr³.", "The remaining notes are on the crystal's structure and ground state.", "The ground state's moments on uranium are the spins alone, without the orbital moments that spin–orbit coupling brings. The real moments on uranium, and their order, may be quite different, and in many such metals they vanish.", "The magnetic order is undecided, since the lowest states are too close to rank with confidence."]}, "run_times": {"this_property": ["Our DFT code, r²SCAN+rVV10 single point with Bader charges, with its SCF unconverged (11 atoms, 240 k-points, spin-polarised): 4.0 min on 16 vCPUs (AMD EPYC).", "Our DFT code, r²SCAN+rVV10 single point with Bader charges (11 atoms, 240 k-points, spin-polarised): 9.0 min on 32 vCPUs (Intel Xeon).", "Together these used 5.9 vCPU-hours."]}}